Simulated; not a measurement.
{"formula": "Eu3Ta2N6", "space_group": "I4/mmm", "property": "Bader charges", "method": {"name": "r²SCAN, with Bader's analysis of the density", "program": "our DFT code", "known_error": "In our tests on over 100 crystals, our DFT code's and VASP's mean charges of an element differed by 0.01 e in the median, and by about 0.3 e at most, in perchlorates, where our DFT code's match a calculation with all the electrons."}, "notes": ["Sites are numbered by element in the order of the structure's list, and are given only where an element's atoms differ by 0.05 e or more.", "A Bader charge is not an oxidation state: in a salt it's usually smaller, and in an alloy it also counts how the atoms share the space.", "Our own script averages the atoms' charges, and gives any maximum of the density on a bond between two like atoms of a non-metal or metalloid to those atoms.", "Electrons between the atoms, as in an electride, count as an atom's unless the density has a maximum there.", "The values leave out spin–orbit coupling.", "The remaining notes are on the crystal's structure and ground state.", "r²SCAN can make the volume of a compound of divalent Eu 5% too small.", "r²SCAN can choose the wrong magnetic order in a metal."], "caution": "The crystal's structure or ground state is in some doubt; see the notes after the results.", "values": {"mean_charges_e": {"Eu": 1.71, "Ta": 2.45, "N": -1.67}, "charges_of_unlike_sites_e": {"Eu1": 1.82, "Eu2": 1.66}, "mean_basin_volumes_Å3": {"Eu": 16.8, "Ta": 10.8, "N": 14.6}}, "structure": {"cell": {"a": 3.99, "c": 20.049}, "sites": [["Eu", "2a", 0, 0, 0], ["Eu", "4e", 0, 0, 0.1835], ["Ta", "4e", 0, 0, 0.3986], ["N", "4e", 0, 0, 0.3038], ["N", "8g", 0, 0.5, 0.0799]], "relaxed_in": "r²SCAN", "starting_structure": "a guess, made by putting other elements into another crystal's structure, and relaxing or resizing it with learned potentials"}, "ground_state": {"method": "r²SCAN", "program": "our DFT code", "energy_above_hull_meV_per_atom": 0, "magnetic_order": "ferromagnetic"}, "notes_on_the_results": {"notes": ["The remaining notes are on the crystal's structure and ground state.", "Its Eu has a moment of about 6 μB, which marks it as trivalent, or nearly so. The real trivalent ion has no moment in its ground state, since its orbital moment, which is left out here, cancels its spin. r²SCAN also puts its one empty majority-spin 4f level at or just above the Fermi level, which closes any real gap or makes it far too narrow.", "r²SCAN puts europium's filled 4f states too high, which often closes a gap, and then makes its magnetic order unreliable. In that functional the crystal's electrons nearly fill whole bands, so the real one may well be a semiconductor.", "Spin–orbit coupling takes the ground state's density of states at the Fermi level from 0.71 to 0.87 per eV per atom. So large a change may come from a sharp peak, and is then unreliable."]}, "run_times": {"this_property": ["Our DFT code, r²SCAN single point with Bader charges (11 atoms, 1,152 k-points, spin-polarised): 1.9 min on 16 vCPUs (AMD EPYC)."]}}